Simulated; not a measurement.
{"formula": "Pd6Ag5As", "space_group": "Immm", "property": "plasma frequency and Fermi velocity", "method": {"name": "r²SCAN", "program": "The DFT code and BoltzTraP2 26.3.1", "known_error": "In our tests on 28 metals, its plasma frequencies missed the measured ones by 13% in the median and were mostly too high, most of all in the magnets Fe and FeSn, at 1.7 and 2.6 times the measured."}, "notes": ["BoltzTraP2 interpolated the bands from 1272 irreducible k-points. The sums over the Fermi surface are at 300 K, without spin–orbit coupling. The plasma frequency is Drude's, unscreened. All electrons are taken to have one mean free path λ, which isn't calculated. Correlations that make electrons heavier are left out."], "values": {"plasma_frequency_eV": 4.28, "rms_fermi_velocity_1e5_m_per_s": 6.48, "resistivity_times_mean_free_path_1e-16_ohm_m2": 18.2, "lowest_plasma_frequency_eV": 3.92, "highest_plasma_frequency_eV": 4.68, "resistivity_times_mean_free_path_along_best_axis_1e-16_ohm_m2": 15.4, "resistivity_times_mean_free_path_along_worst_axis_1e-16_ohm_m2": 21.7}, "structure": {"cell": {"a": 4.336, "b": 7.01, "c": 12.606}, "sites": [["Pd", "4g", 0, 0.2933, 0], ["Pd", "8l", 0, 0.2219, 0.3462], ["Ag", "2b", 0, 0.5, 0.5], ["Ag", "4i", 0, 0, 0.1542], ["Ag", "4j", 0.5, 0, 0.3038], ["As", "2c", 0.5, 0.5, 0]], "relaxed_in": "r²SCAN", "starting_structure": "a guess, made by putting other elements into a known structure and scaling its cell"}, "ground_state": {"method": "r²SCAN", "program": "dft", "energy_above_hull_meV_per_atom": 1, "magnetic_order": "none"}, "notes_on_the_results": {"notes": ["The plasma frequency is 4.68 eV along b, 4.20 along a and 3.92 along c, with a root mean square of 4.28. On their own k-mesh, these sums have 0.27 states per eV and atom at the Fermi level.", "The resistivity times λ is 15.4 × 10⁻¹⁶ Ω m² along b, 18.7 along a and 21.7 along c, with a harmonic mean of 18.2."]}, "run_times": {"this_property": ["r²SCAN single point with band energies, 8 runs (12 atoms, 240 k-points): from 8 s (bands at 77 k-points) to 53 s (bands at 320 k-points) on 16 vCPUs, summing to 4.9 min.", "BoltzTraP2, band interpolation and Boltzmann transport, 4 runs (12 atoms): from 6 s (4 bands, 77 irreducible k-points) to 14 s (5 bands, 1,272 irreducible k-points) on 4 vCPUs (AMD EPYC), summing to 34 s.", "Together these used 81 vCPU-minutes."]}}